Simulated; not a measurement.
{"series": "Thermal ALD on NiAl(110) from Ni(dmap)2", "what_changes": "the co-reactant", "about": "These values are gathered from the members' own records, and the series may have further members that aren't given here. A pair of members is compared in the methods that have both. The methods disagree on it if two put it in opposite orders, each by more than any stated margin, and it's otherwise too close to tell if one is within that margin. Signs are counted likewise. A percentage is null where the mean size is within the margin. Agreement between methods doesn't show that they're right.", "quantities": [{"quantity": "the width of the film's window of self-limited growth up to 400 °C, in K (25 for each temperature in it)", "methods_and_checks": ["Our own mean-field simulations of thermal ALD on one face of the film, every 25 °C from 50 to 650 °C, with rate constants from plane-wave DFT: rev-vdW-DF2's structures and vibrations, and each functional's single points. Doses are 10 Pa of the precursor for 2 s and 100 Pa of each co-reactant for 10 s. optB88-vdW is close kin to rev-vdW-DF2, and RPBE has no dispersion, which can give a molecule a false barrier to landing. The model has only the film's own surface and buries free carbon only where a quantity says so, so it can miss the decomposition that ends a real window. It assumes that by-products never return, so that an uphill cycle can run, that a dose of Si or B limits itself, and that just one layer of a compound film can react in a cycle, and mixes freely. It also assumes that H and a co-reactant's own species don't crowd the precursor's, though in DFT's layers they do. Many windows rest on that, so a note gives rev-vdW-DF2's value with shared crowding where it differs. Each cycle has its own list of steps, whose choice can change a carbon-bearing precursor's growth hundreds of times, and decide whether there is any. A full layer can jam, since a step's products need their whole size in it, which can give a false lack of growth. Growth can be very sensitive to those sizes: making one residue 7% smaller cut one cycle's a hundredfold, and giving fragments that differ only in H their own sizes, in place of one, moved some onsets by over 200 K, in several functionals alike. Growth counts as the film's where it's near its composition, the precursor doesn't go on depositing with its residues, and no one foreign solid stays favoured, with over one atom a nm² of its foreign elements on the face, through all the doses (in unlimited growth, the precursor's) of the last cycle, or of most of the last ones where they swing. One usually is after some dose, so a real film may be impure. Growth doesn't count as self-limited where a longer dose of the precursor, or of a co-reactant with Al or Zn, was found to raise the deposit steeply, to several layers. All four functionals put every checked deposition from a halide, a carbonyl or RuO4 too far uphill, by about half of its enthalpy's mean size, so a lack of growth, or etching, may be false even where they agree. This model missed our pass mark against published processes (70% of each outcome right, and temperatures within 50 K, better than guessing their median and 75% in order). So did an earlier version, whose cases guided its changes. It ran at its own doses, on flat faces, and is fitted to no case, but wasn't built blind to any. Growth counted, self-limited or not, at any temperature that the paper tried, unless one foreign solid stayed favoured. The figures are rev-vdW-DF2's. Its new cases are too few for a pass. Of 6 processes that grew the metal, it grew it in 3, but all of those are just old cases with one more dose. In 6 that grew an oxide or a nitride, it grew no metal, but nothing else either. For 7 precursors, its temperatures of decomposition were a mean 219 K from the published ones (42% of the absolute temperature; +162 K with its sign), or 120 K (23%; +40 K) if their carbon can become graphite, against 85 K for guessing their median. Many of the published ones are only upper bounds, and one is disputed. On the old cases, which are no test of the changes, it grew the metal in 19 of the 24 that did (RPBE in 4, and rev-vdW-DF2 in 2 if every adsorbate crowds every other), and wrongly in 3 of the 11 that didn't. It was off by 78 K (16%; +58 K) in 18 lowest reported temperatures of growth, against 47 K for guessing, and by 267 K (50%; +255 K) in 8 of decomposition, or 126 K (24%; +37 K) with graphite, against 86 K. Temperatures outside 50 to 650 °C count as those ends, and without graphite 9 of the 15 precursors didn't decompose below 650 °C. Most of the processes that grew the metal burn the ligands of Ru, Rh or Ir, and none confirms the model's growth from a chloride, or of a silicide or an aluminide. The model also missed our pass mark on published processes for Co, Cu, Ni, Pt, W and four nitrides, with no silicide or aluminide among them. They were listed beforehand, but the model was then changed after runs on closely related cycles, and a few weren't calculated. In rev-vdW-DF2 it grew the metal in 13 of 15 that did (7 if every adsorbate crowds every other, and 4 in RPBE), though two of those were only a Cu precursor's own decomposition. The count stayed at 13 until more of nitrogen's steps were added, which made it 14, but that came after these results had been seen, so the gain is no test. It grew the metal in just 2 of 12 more that had been set aside as poorer tests. It grew a conducting nitride in 2 of 10 that did, and only from 450 °C. Of 28 that gave an oxide, another nitride or nothing, it wrongly grew the conductor in 11 (4 with that crowding), and nothing in 14. With O₂ or O₃ as the only co-reactant, all 12 processes of Co, Cu, Ni and W really gave oxides, but it gave the metal in 7. It was off by a mean 122 K (23% of the absolute temperature; +89 K with its sign) in 11 lowest reported temperatures of growth, most of all on the nitrides, against 79 K for guessing their median. In 11 temperatures of decomposition, many only bounds and none on Cu or Ni, it was off by 264 K (51%; +264 K), or 135 K (26%; +84 K) with graphite, against 66 K. Those figures count as 650 °C the 2 that didn't grow below that, and the 7 that didn't decompose (1 with graphite)."], "members": [{"member": "Al(C2H5)3", "note": "Any metal from the precursor by itself grows at this compound face's rates, though it would soon cover the face, so such growth may be false. The precursor's carbon has no sink in the model's main runs, so any that stays shuts the face, and limits the growth by assumption. A lack of deposition by the precursor alone, or a window's upper end, is therefore no sign that it's stable. In the other limit, if its carbon can also become graphite with no barrier, which may be too easy, the precursor alone first goes on depositing at 75 °C in rev-vdW-DF2. Only bare C atoms and chains become graphite, so any other fragments can jam the face, and delay that by over 100 K. ", "rev-vdW-DF2": 0.0, "r²SCAN+rVV10": 0.0, "optB88-vdW": 0.0, "RPBE": 0.0}, {"member": "Al(CH3)2Cl and then H2", "note": "Any metal from the precursor by itself grows at this compound face's rates, though it would soon cover the face, so such growth may be false. The precursor's carbon has no sink in the model's main runs, so any that stays shuts the face, and limits the growth by assumption. A lack of deposition by the precursor alone, or a window's upper end, is therefore no sign that it's stable. In the other limit, if its carbon can also become graphite with no barrier, which may be too easy, the precursor alone first goes on depositing at 75 °C in rev-vdW-DF2. Only bare C atoms and chains become graphite, so any other fragments can jam the face, and delay that by over 100 K. Growth counts as self-limited at 125 to 150 °C in rev-vdW-DF2; 300 to 350 °C in optB88-vdW, though it's unlimited at a lower temperature. Only thresholds tell the two apart, so it may still rise in step with the dose. Growth counts as self-limited at 250 °C in r²SCAN+rVV10, but may not be saturated, since at up to 100 K less the deposit rises steeply with a longer dose. At 275 °C in rev-vdW-DF2; 250 °C in r²SCAN+rVV10 the cycles don't settle, but swing, and their mean is given. Such swings need the model's uniform layer, and may not be real. In rev-vdW-DF2 at 250 to 275 and 375 to 400 °C a dose converts or removes nearly all of the main solid in the one layer within reach, so with a deeper reach it might go on.", "rev-vdW-DF2": 0.0, "r²SCAN+rVV10": 0.0, "optB88-vdW": 0.0, "RPBE": 0.0}, {"member": "Al(CH3)3", "note": "Any metal from the precursor by itself grows at this compound face's rates, though it would soon cover the face, so such growth may be false. The precursor's carbon has no sink in the model's main runs, so any that stays shuts the face, and limits the growth by assumption. A lack of deposition by the precursor alone, or a window's upper end, is therefore no sign that it's stable. In the other limit, if its carbon can also become graphite with no barrier, which may be too easy, the precursor alone first goes on depositing at 75 °C in rev-vdW-DF2. Only bare C atoms and chains become graphite, so any other fragments can jam the face, and delay that by over 100 K. Growth counts as self-limited at 300 to 325 °C in optB88-vdW, though it's unlimited at a lower temperature. Only thresholds tell the two apart, so it may still rise in step with the dose.", "rev-vdW-DF2": 0.0, "r²SCAN+rVV10": 0.0, "optB88-vdW": 0.0, "RPBE": 0.0}, {"member": "Al(CH3)3 and then H2", "note": "Any metal from the precursor by itself grows at this compound face's rates, though it would soon cover the face, so such growth may be false. The precursor's carbon has no sink in the model's main runs, so any that stays shuts the face, and limits the growth by assumption. A lack of deposition by the precursor alone, or a window's upper end, is therefore no sign that it's stable. In the other limit, if its carbon can also become graphite with no barrier, which may be too easy, the precursor alone first goes on depositing at 75 °C in rev-vdW-DF2. Only bare C atoms and chains become graphite, so any other fragments can jam the face, and delay that by over 100 K. Growth counts as self-limited at 125 to 150 °C in rev-vdW-DF2; 200 to 250 °C in r²SCAN+rVV10; 300 to 350 °C in optB88-vdW, though it's unlimited at a lower temperature. Only thresholds tell the two apart, so it may still rise in step with the dose. At 250 °C in r²SCAN+rVV10; 375 to 400 °C in optB88-vdW the cycles don't settle, but swing, and their mean is given. Such swings need the model's uniform layer, and may not be real. In rev-vdW-DF2 at 375 to 400 °C a dose converts or removes nearly all of the main solid in the one layer within reach, so with a deeper reach it might go on. Near or below the simulated amounts of O*, DFT's layers rebuild the face or react, so their saturation is unsure, and a real face may go on reacting.", "rev-vdW-DF2": 0.0, "r²SCAN+rVV10": 0.0, "optB88-vdW": 0.0, "RPBE": 0.0}, {"member": "Al(CH3CH(CH2)CH3)3", "note": "Any metal from the precursor by itself grows at this compound face's rates, though it would soon cover the face, so such growth may be false. The precursor's carbon has no sink in the model's main runs, so any that stays shuts the face, and limits the growth by assumption. A lack of deposition by the precursor alone, or a window's upper end, is therefore no sign that it's stable. In the other limit, if its carbon can also become graphite with no barrier, which may be too easy, the precursor alone first goes on depositing at 75 °C in rev-vdW-DF2. Only bare C atoms and chains become graphite, so any other fragments can jam the face, and delay that by over 100 K. Growth counts as self-limited at 275 °C in rev-vdW-DF2, though it's unlimited at a lower temperature. Only thresholds tell the two apart, so it may still rise in step with the dose. At 75 °C in rev-vdW-DF2; 75 °C in optB88-vdW the cycles don't settle, but swing, and their mean is given. Such swings need the model's uniform layer, and may not be real.", "rev-vdW-DF2": 0.0, "r²SCAN+rVV10": 0.0, "optB88-vdW": 0.0, "RPBE": 0.0}, {"member": "Al(N(CH3)2)3 and then H2", "note": "Any metal from the precursor by itself grows at this compound face's rates, though it would soon cover the face, so such growth may be false. The precursor's carbon has no sink in the model's main runs, so any that stays shuts the face, and limits the growth by assumption. A lack of deposition by the precursor alone, or a window's upper end, is therefore no sign that it's stable. In the other limit, if its carbon can also become graphite with no barrier, which may be too easy, the precursor alone first goes on depositing at 75 °C in rev-vdW-DF2. Only bare C atoms and chains become graphite, so any other fragments can jam the face, and delay that by over 100 K. Growth counts as self-limited at 450 °C in r²SCAN+rVV10, but may not be saturated, since at up to 100 K less the deposit rises steeply with a longer dose. In rev-vdW-DF2 at 200 to 275, 325 to 350 and 400 °C a dose converts or removes nearly all of the main solid in the one layer within reach, so with a deeper reach it might go on. Near or below the simulated amounts of O*, DFT's layers rebuild the face or react, so their saturation is unsure, and a real face may go on reacting.", "rev-vdW-DF2": 0.0, "r²SCAN+rVV10": 0.0, "optB88-vdW": 0.0, "RPBE": 0.0}, {"member": "AlCl3 and then H2", "note": "Any metal from the precursor by itself grows at this compound face's rates, though it would soon cover the face, so such growth may be false. The precursor's carbon has no sink in the model's main runs, so any that stays shuts the face, and limits the growth by assumption. A lack of deposition by the precursor alone, or a window's upper end, is therefore no sign that it's stable. In the other limit, if its carbon can also become graphite with no barrier, which may be too easy, the precursor alone first goes on depositing at 75 °C in rev-vdW-DF2. Only bare C atoms and chains become graphite, so any other fragments can jam the face, and delay that by over 100 K. Growth counts as self-limited at 250 to 450 °C in rev-vdW-DF2; 300 to 575 °C in optB88-vdW, though it's unlimited at a lower temperature. Only thresholds tell the two apart, so it may still rise in step with the dose. Near or below the simulated amounts of O*, DFT's layers rebuild the face or react, so their saturation is unsure, and a real face may go on reacting.", "rev-vdW-DF2": 0.0, "r²SCAN+rVV10": 0.0, "optB88-vdW": 0.0, "RPBE": 0.0}, {"member": "AlH(CH3)2", "note": "Any metal from the precursor by itself grows at this compound face's rates, though it would soon cover the face, so such growth may be false. The precursor's carbon has no sink in the model's main runs, so any that stays shuts the face, and limits the growth by assumption. A lack of deposition by the precursor alone, or a window's upper end, is therefore no sign that it's stable. In the other limit, if its carbon can also become graphite with no barrier, which may be too easy, the precursor alone first goes on depositing at 75 °C in rev-vdW-DF2. Only bare C atoms and chains become graphite, so any other fragments can jam the face, and delay that by over 100 K. Near or below the simulated amounts of Al(CH3)*, DFT's layers rebuild the face or react, so their saturation is unsure, and a real face may go on reacting.", "rev-vdW-DF2": 0.0, "r²SCAN+rVV10": 0.0, "optB88-vdW": 0.0, "RPBE": 0.0}, {"member": "AlH3(N(CH3)3)", "note": "Any metal from the precursor by itself grows at this compound face's rates, though it would soon cover the face, so such growth may be false. The precursor's carbon has no sink in the model's main runs, so any that stays shuts the face, and limits the growth by assumption. A lack of deposition by the precursor alone, or a window's upper end, is therefore no sign that it's stable. In the other limit, if its carbon can also become graphite with no barrier, which may be too easy, the precursor alone first goes on depositing at 75 °C in rev-vdW-DF2. Only bare C atoms and chains become graphite, so any other fragments can jam the face, and delay that by over 100 K. In rev-vdW-DF2 at 250 to 400 °C a dose converts or removes nearly all of the main solid in the one layer within reach, so with a deeper reach it might go on.", "rev-vdW-DF2": 0.0, "r²SCAN+rVV10": 0.0, "optB88-vdW": 0.0, "RPBE": 0.0}, {"member": "AlI3 and then H2", "note": "Any metal from the precursor by itself grows at this compound face's rates, though it would soon cover the face, so such growth may be false. The precursor's carbon has no sink in the model's main runs, so any that stays shuts the face, and limits the growth by assumption. A lack of deposition by the precursor alone, or a window's upper end, is therefore no sign that it's stable. In the other limit, if its carbon can also become graphite with no barrier, which may be too easy, the precursor alone first goes on depositing at 75 °C in rev-vdW-DF2. Only bare C atoms and chains become graphite, so any other fragments can jam the face, and delay that by over 100 K. Growth counts as self-limited at 250 to 425 °C in rev-vdW-DF2; 300 to 575 °C in optB88-vdW, though it's unlimited at a lower temperature. Only thresholds tell the two apart, so it may still rise in step with the dose. In rev-vdW-DF2 at 325 to 400 °C a dose converts or removes nearly all of the main solid in the one layer within reach, so with a deeper reach it might go on. Near or below the simulated amounts of O*, DFT's layers rebuild the face or react, so their saturation is unsure, and a real face may go on reacting.", "rev-vdW-DF2": 0.0, "r²SCAN+rVV10": 0.0, "optB88-vdW": 0.0, "RPBE": 0.0}], "agreement": {"margin": 25.0, "all methods but RPBE": {"on_each_member's_sign": {"agree": 0, "disagree": 0, "too_close_to_tell": 10}, "on_each_pair's_order": {"agree": 0, "disagree": 0, "too_close_to_tell": 45}}, "all methods": {"on_each_member's_sign": {"agree": 0, "disagree": 0, "too_close_to_tell": 10}, "on_each_pair's_order": {"agree": 0, "disagree": 0, "too_close_to_tell": 45}}, "r²SCAN+rVV10 against rev-vdW-DF2": {"on_each_member's_sign": {"agree": 0, "disagree": 0, "too_close_to_tell": 10}, "on_each_pair's_order": {"agree": 0, "disagree": 0, "too_close_to_tell": 45}, "mean_difference": 0.0, "mean_absolute_difference_as_percent_of_the_mean_size": null, "mean_absolute_difference_in_changes_between_members_as_percent_of_their_mean_size": null}, "optB88-vdW against rev-vdW-DF2": {"on_each_member's_sign": {"agree": 0, "disagree": 0, "too_close_to_tell": 10}, "on_each_pair's_order": {"agree": 0, "disagree": 0, "too_close_to_tell": 45}, "mean_difference": 0.0, "mean_absolute_difference_as_percent_of_the_mean_size": null, "mean_absolute_difference_in_changes_between_members_as_percent_of_their_mean_size": null}, "RPBE against rev-vdW-DF2": {"on_each_member's_sign": {"agree": 0, "disagree": 0, "too_close_to_tell": 10}, "on_each_pair's_order": {"agree": 0, "disagree": 0, "too_close_to_tell": 45}, "mean_difference": 0.0, "mean_absolute_difference_as_percent_of_the_mean_size": null, "mean_absolute_difference_in_changes_between_members_as_percent_of_their_mean_size": null}}}]}